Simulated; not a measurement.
{"material": "R-3m KPrO₂(0001) on Imma Zn₂SnO₄(101) [spinel (111)]", "family": "junctions of semiconductors and insulators", "design": {"substrate": "Zn2SnO4", "film": "KPrO2", "fit": 1}, "method": "One abrupt interface between two stoichiometric slabs in vacuum, at 0 K, with the film strained to the substrate. Indices are on the axes of each space group's standard setting. Each crystal was relaxed beforehand in r²SCAN+rVV10 in VASP. The learned potential PET-MAD ranked its faces and endings, and with D3 chose the arrangement, and but for magnetic metals and some other magnets set the film's thinning and inner displacements and each slab's far face, which DFT holds as they are. r²SCAN+rVV10 in our DFT code (PAW, 480 eV, dipole correction) relaxed up to 6 Å on each side of the interface, and the same atoms of each slab alone, for up to three pairs of endings. The values are those of the pair with the highest work of separation less the cost of its two cuts, which is the potential's less what the bare slabs gain in DFT. Band edges are those of the unstrained bulk crystals in HSE06, plus any spin–orbit shift from r²SCAN in VASP, lined up by the atoms' potentials in each slab's middle, and followed to the interface along any field there.", "check_against_measurements": {"summary": "The valence offsets were compared with published measurements on 103 pairs, whatever face was measured, and the conduction offsets on 40, many of them derived from measured gaps. They were 0.91 and 0.93 eV off (root mean square). Half of the valence offsets were within 0.38 eV, but 19 missed by over 1 eV, and the worst by 3.9 eV. Sorted afterwards, those with a face that is said to be made neutral by a partly filled plane, or with a warning of a field, did no better than predicting no change, and those with a gap of over 6 eV were about 1.2 eV off. The work and the dipole are unchecked. About a fifth of the library was added after this comparison: most of its magnets, ordered alloys and semimetals, every crystal of over 24 atoms, and those with Pr, Nd or a noble gas.", "properties": {"valence offset": {"bar": "missed, with a mean error in a change of 0.92 eV, against a bar of 0.35 and 1.76 for predicting no change", "least_change_taken_as_resolved": "0.95 eV"}, "conduction offset": {"bar": "missed, with a mean error in a change of 0.70 eV, against a bar of 0.35 and 1.42 for predicting no change", "least_change_taken_as_resolved": "0.95 eV"}}}, "known_limit": "Our DFT code often warns that a k-mesh, which is shifted off Γ, lacks the crystal's symmetry. For 107 bulk crystals with that warning, the HSE06 gaps were within 0.1 eV of VASP's. Its effect on the slabs is untested.", "warnings": ["The 4f electrons of Pr are held in the core, as for a trivalent atom, by pslibrary's PAW files with an added f projector that was set by agreement with VASP.", "Zn₂SnO₄ is a small ordered cell, which stands for a crystal whose mixed atoms are usually disordered. Its gap and band edges may differ from a random one's by a few tenths of an eV.", "In real KPrO₂, 4f levels can lie inside this gap, which may then be narrower by over 1 eV, with a higher valence edge, and neither code has them.", "Nothing tests how far the two crystals would react in time, or whether this interface could be grown. Other faces, endings or oxygen contents can give very different values."], "caution": "Some of these results are doubtful; see the notes after them.", "substrate": {"formula": "Zn2SnO4", "space_group": "Imma", "lattice_lengths_A": [5.984, 6.236, 8.66], "face": "(101)", "cells_in_the_ending": 2, "outer_planes_before_relaxing": "Zn, Zn₂ at 0.7 Å, O₈ at 1.3 Å, Zn₂Sn₄ at 2.5 Å", "on_the_relaxed_bare_face": "each element's outermost atom lies at a depth of 0.0 Å for Zn, 0.9 Å for O and 2.1 Å for Sn", "hse06_gap_eV": 2.82, "r2scan_rvv10_gap_without_spin_orbit_coupling_eV": 1.53, "spin_orbit_coupling_included": true, "bare_ionisation_energy_eV": 6.17, "bare_electron_affinity_eV": 3.35}, "film": {"formula": "KPrO2", "space_group": "R-3m", "lattice_lengths_A": [3.647, 3.647, 18.618], "face": "(0001)", "cells_in_the_ending": 2, "outer_planes_before_relaxing": "K, O₂ at 1.9 Å", "on_the_relaxed_bare_face": "each element's outermost atom lies at a depth of 0.0 Å for K, 1.5 Å for O and 2.7 Å for Pr", "note": "The lattice lengths are the unstrained crystal's, and the bare levels the strained film's.", "hse06_gap_eV": 5.02, "r2scan_rvv10_gap_without_spin_orbit_coupling_eV": 4.01, "spin_orbit_coupling_included": true, "bare_ionisation_energy_eV": 2.38, "bare_electron_affinity_eV": -2.64}, "fit": "6 cells of KPrO₂(0001) on 2 of Zn₂SnO₄(101), with [1-100] along [1-1-1], in 65.6 Å² and 212 atoms; the film is strained by −1.3% and −3.8% in the plane and +1.9% along its normal", "values": {"valence_offset_eV": 1.26, "conduction_offset_eV": 3.47, "work_of_separation_J_per_m2": 1.36, "shortest_distance_across_A": 1.81, "interface_dipole_eV": -2.52, "alignment": "staggered (type II), with the lower conduction edge in Zn₂SnO₄ and the higher valence edge in KPrO₂"}, "standard_errors": {}, "definitions": {"valence_offset_eV": "The film's valence edge less the substrate's.", "conduction_offset_eV": "The film's conduction edge less the substrate's.", "work_of_separation_J_per_m2": "The energy to part the interface into two relaxed slabs, with the film still strained.", "shortest_distance_across_A": "The shortest distance between an atom of the substrate and one of the film.", "interface_dipole_eV": "How far joining raises the film's levels against the substrate's, from where a common vacuum level puts them."}, "search": ["the learned potential PET-MAD, with D3's dispersion, relaxed 32 placings, and has a work of separation of 1.56 J/m² for this one", "Zn₂SnO₄(101) is made neutral by a partly filled outer plane, and ends, before relaxing and in 2 cells of its face, in Zn, Zn₂ at 0.7 Å, O₈ at 1.3 Å, Zn₂Sn₄ at 2.5 Å", "KPrO₂(0001) is made neutral by a partly filled outer plane, and ends, before relaxing and in 2 cells of its face, in K, O₂ at 1.9 Å", "Zn₂SnO₄'s indices are on its ordered cell's axes, and its (101) is the (111) face of its parent spinel", "the potential has no spin, and was given La in place of Pr"], "other_endings": [], "bonding": "shortest distance across 1.81 Å (O–Zn, the film's atom first); contacts within 1.17 times their covalent radii and 0.7 Å of both atoms' shortest: O–Zn 1.5 per nm² at 1.81 Å, K–O 10.7 per nm² at 2.56–3.00 Å, K–Zn 3.0 per nm² at 3.20–3.21 Å", "structure": {"cell_A": [[-2.939, 5.365, 0.0], [-9.296, -5.365, 0.0], [0.0, 0.0, 57.6]], "symbols": "Zn Zn Zn O O O O O O O O Zn Sn Sn Zn Sn Sn O O O O O O O O Zn Zn Zn Zn Zn Zn O O O O O O O O Zn Sn Sn Zn Sn Sn O O O O O O O O Zn Zn Zn Zn Zn Zn O O O O O O O O Zn Sn Sn Zn Sn Sn O O O O O O O O Zn Zn Zn Zn Zn Zn O O O O O O O O Zn Sn Sn Zn Sn Sn O O O O O O O O Zn Zn Zn Zn Zn Zn O O O O O O O O Zn Sn Sn Zn Sn Sn O O O O O O O O Zn Zn Zn K O O Pr Pr O O K K O O Pr Pr O O K K O O Pr Pr O O K K O O Pr Pr O O K K O O Pr Pr O O K K O O Pr Pr O O K K O O Pr Pr O O K K O O Pr Pr O O K K O O Pr Pr O O K", "substrate_atoms": 140, "positions_from_the_learned_potential_A": [[-8.64, -0.34, 6.97], [-8.95, -3.84, 7.8], [-5.72, 1.66, 7.78], [-1.22, 0.62, 8.02], [-8.89, -1.94, 7.88], [-7.39, 0.72, 7.85], [-5.74, 3.48, 7.97], [-10.18, 0.59, 7.86], [-4.17, 0.65, 7.99], [-2.55, 3.33, 8.06], [-5.85, -1.99, 8.12], [-7.27, -1.12, 9.3], [-8.78, 1.63, 9.14], [-10.42, -1.15, 9.16], [-4.16, 4.21, 8.94], [-2.67, 1.54, 9.06], [-4.25, -1.08, 9.06], [-8.86, -0.19, 10.19], [-2.79, -0.18, 10.27], [-10.46, -2.86, 10.3], [-7.3, 2.49, 10.29], [-7.28, -2.9, 10.32], [-11.84, -0.32, 10.31], [-4.04, 2.52, 10.28], [-5.73, -0.32, 10.33], [-8.88, -3.86, 10.94], [-5.61, 1.56, 10.91], [-5.78, -1.98, 11.6], [-2.7, 3.38, 11.56], [-8.97, -0.12, 12.28], [-2.85, -0.12, 12.28], [-10.57, -1.11, 12.89], [-8.87, 1.76, 12.89], [-4.45, -1.11, 12.89], [-2.76, 1.76, 12.89], [-7.32, -1.1, 12.9], [-4.14, 4.26, 12.9], [-8.91, -3.78, 12.9], [-5.74, 1.59, 12.9], [-7.31, 2.52, 14.05], [-5.84, -0.16, 14.05], [-7.43, -2.85, 14.05], [-10.49, -2.85, 14.05], [-11.96, -0.16, 14.05], [-4.25, 2.52, 14.05], [-5.95, -1.91, 15.2], [-2.77, 3.45, 15.2], [-10.48, 0.78, 15.21], [-4.37, 0.78, 15.21], [-7.23, 0.78, 15.21], [-8.93, -2.08, 15.21], [-1.11, 0.78, 15.21], [-5.75, 3.28, 15.21], [-8.84, -0.2, 15.82], [-2.72, -0.2, 15.82], [-5.85, 1.65, 16.51], [-9.03, -3.71, 16.51], [-6.04, -1.86, 17.21], [-2.86, 3.51, 17.21], [-7.64, -2.84, 17.82], [-5.95, 0.02, 17.82], [-4.47, 2.52, 17.82], [-12.06, 0.02, 17.82], [-7.33, 2.53, 17.82], [-10.51, -2.84, 17.82], [-8.93, -0.15, 17.83], [-2.81, -0.15, 17.83], [-4.38, 0.79, 18.97], [-5.85, 3.47, 18.97], [-7.44, 0.79, 18.97], [-10.5, 0.79, 18.97], [-9.03, -1.9, 18.97], [-1.33, 0.79, 18.97], [-5.96, 1.72, 20.12], [-9.14, -3.65, 20.12], [-7.56, -0.96, 20.13], [-4.38, 4.41, 20.13], [-4.3, -0.95, 20.13], [-8.94, 1.55, 20.13], [-10.42, -0.95, 20.13], [-2.82, 1.55, 20.13], [-5.91, -1.94, 20.74], [-2.73, 3.43, 20.74], [-2.92, -0.08, 21.44], [-9.04, -0.08, 21.44], [-6.05, 1.77, 22.13], [-9.23, -3.59, 22.13], [-7.66, 0.79, 22.74], [-3.02, -1.71, 22.74], [-1.54, 0.79, 22.74], [-9.14, -1.71, 22.74], [-4.4, 0.8, 22.74], [-10.52, 0.8, 22.74], [-6.0, -1.88, 22.75], [-2.82, 3.48, 22.75], [-4.4, 4.42, 23.9], [-2.93, 1.73, 23.9], [-4.52, -0.95, 23.9], [-7.58, -0.95, 23.9], [-9.04, 1.73, 23.9], [-10.63, -0.95, 23.9], [-3.03, -0.02, 25.05], [-9.15, -0.02, 25.05], [-7.57, 2.67, 25.05], [-10.75, -2.69, 25.05], [-4.32, 2.68, 25.06], [-6.01, -0.18, 25.06], [-7.49, -2.69, 25.06], [-12.13, -0.18, 25.06], [-5.92, 1.7, 25.64], [-9.1, -3.67, 25.63], [-2.94, 3.55, 26.36], [-6.11, -1.81, 26.34], [-3.11, 0.04, 26.99], [-9.27, 0.04, 26.99], [-4.68, -0.93, 27.68], [-3.04, 1.88, 27.66], [-10.84, -0.96, 27.64], [-6.18, -3.45, 27.63], [-4.46, 4.42, 27.73], [-7.61, -0.89, 27.71], [-6.02, 1.76, 27.73], [-9.17, -3.63, 27.67], [-10.73, -2.7, 28.79], [-12.2, -0.01, 28.85], [-4.49, 2.66, 28.85], [-7.59, 2.67, 28.77], [-6.09, -0.01, 28.83], [-7.7, -2.7, 28.8], [-3.02, 3.59, 29.88], [-6.19, -1.79, 29.89], [-4.62, 0.92, 30.05], [-10.64, 0.89, 29.89], [-1.37, 0.95, 29.96], [-6.03, 3.4, 30.12], [-7.42, 0.95, 30.13], [-9.15, -1.95, 30.02], [-2.92, -0.06, 29.97], [-9.03, -0.09, 30.06], [-6.38, 2.05, 31.5], [-5.34, -0.03, 50.63], [-4.49, -1.58, 48.83], [-7.43, 0.04, 49.03], [-6.43, 1.92, 47.85], [-6.5, -1.66, 47.56], [-5.48, 0.17, 46.36], [-8.44, 1.85, 46.47], [-7.5, 0.12, 44.54], [-4.48, -1.67, 44.54], [-6.51, -1.66, 42.64], [-6.43, 1.92, 42.64], [-8.48, 1.91, 41.38], [-5.46, 0.12, 41.38], [-7.5, 0.11, 40.12], [-4.49, -1.68, 40.12], [-6.44, 1.91, 38.22], [-6.52, -1.67, 38.22], [-5.48, 0.09, 36.26], [-8.38, 1.88, 36.39], [-4.46, -1.71, 35.14], [-7.54, 0.1, 34.88], [-6.43, 1.82, 33.33], [-6.53, -1.77, 33.98], [-5.2, -0.73, 32.04], [-2.24, 1.76, 50.63], [-1.39, 0.21, 48.83], [-4.33, 1.83, 49.03], [-3.33, 3.71, 47.85], [-3.41, 0.13, 47.56], [-2.38, 1.96, 46.36], [-5.34, 3.63, 46.47], [-4.4, 1.91, 44.54], [-1.38, 0.12, 44.54], [-3.41, 0.13, 42.64], [-3.33, 3.7, 42.64], [-5.38, 3.69, 41.38], [-2.36, 1.91, 41.38], [-4.41, 1.89, 40.12], [-1.39, 0.11, 40.12], [-3.34, 3.69, 38.22], [-3.42, 0.12, 38.22], [-2.43, 1.85, 36.33], [-5.38, 3.65, 36.34], [-1.38, 0.1, 34.93], [-4.4, 1.89, 34.96], [-3.3, 3.62, 33.96], [-3.48, 0.04, 33.88], [-1.9, 2.65, 31.93], [-8.44, -1.82, 50.63], [-7.59, -3.37, 48.83], [-10.52, -1.75, 49.03], [-9.53, 0.13, 47.85], [-9.6, -3.45, 47.56], [-8.58, -1.62, 46.36], [-11.54, 0.06, 46.47], [-10.6, -1.67, 44.54], [-7.58, -3.46, 44.54], [-9.61, -3.45, 42.64], [-9.53, 0.13, 42.64], [-11.58, 0.12, 41.38], [-8.56, -1.67, 41.38], [-10.6, -1.68, 40.12], [-7.58, -3.47, 40.12], [-9.54, 0.12, 38.22], [-9.62, -3.46, 38.22], [-8.52, -1.57, 36.42], [-11.64, 0.12, 36.48], [-7.59, -3.47, 35.31], [-10.61, -1.66, 35.19], [-9.64, 0.15, 33.99], [-9.58, -3.42, 34.02], [-7.81, -3.24, 32.1]], "relaxed_positions_A": [[-8.64, -0.34, 6.97], [-8.95, -3.84, 7.8], [-5.72, 1.66, 7.78], [-1.22, 0.62, 8.02], [-8.89, -1.94, 7.88], [-7.39, 0.72, 7.85], [-5.74, 3.48, 7.97], [-10.18, 0.59, 7.86], [-4.17, 0.65, 7.99], [-2.55, 3.33, 8.06], [-5.85, -1.99, 8.12], [-7.27, -1.12, 9.3], [-8.78, 1.63, 9.14], [-10.42, -1.15, 9.16], [-4.16, 4.21, 8.94], [-2.67, 1.54, 9.06], [-4.25, -1.08, 9.06], [-8.86, -0.19, 10.19], [-2.79, -0.18, 10.27], [-10.46, -2.86, 10.3], [-7.3, 2.49, 10.29], [-7.28, -2.9, 10.32], [-11.84, -0.32, 10.31], [-4.04, 2.52, 10.28], [-5.73, -0.32, 10.33], [-8.88, -3.86, 10.94], [-5.61, 1.56, 10.91], [-5.78, -1.98, 11.6], [-2.7, 3.38, 11.56], [-8.97, -0.12, 12.28], [-2.85, -0.12, 12.28], [-10.57, -1.11, 12.89], [-8.87, 1.76, 12.89], [-4.45, -1.11, 12.89], [-2.76, 1.76, 12.89], [-7.32, -1.1, 12.9], [-4.14, 4.26, 12.9], [-8.91, -3.78, 12.9], [-5.74, 1.59, 12.9], [-7.31, 2.52, 14.05], [-5.84, -0.16, 14.05], [-7.43, -2.85, 14.05], [-10.49, -2.85, 14.05], [-11.96, -0.16, 14.05], [-4.25, 2.52, 14.05], [-5.95, -1.91, 15.2], [-2.77, 3.45, 15.2], [-10.48, 0.78, 15.21], [-4.37, 0.78, 15.21], [-7.23, 0.78, 15.21], [-8.93, -2.08, 15.21], [-1.11, 0.78, 15.21], [-5.75, 3.28, 15.21], [-8.84, -0.2, 15.82], [-2.72, -0.2, 15.82], [-5.85, 1.65, 16.51], [-9.03, -3.71, 16.51], [-6.04, -1.86, 17.21], [-2.86, 3.51, 17.21], [-7.64, -2.84, 17.82], [-5.95, 0.02, 17.82], [-4.47, 2.52, 17.82], [-12.06, 0.02, 17.82], [-7.33, 2.53, 17.82], [-10.51, -2.84, 17.82], [-8.93, -0.15, 17.83], [-2.81, -0.15, 17.83], [-4.38, 0.79, 18.97], [-5.85, 3.47, 18.97], [-7.44, 0.79, 18.97], [-10.5, 0.79, 18.97], [-9.03, -1.9, 18.97], [-1.33, 0.79, 18.97], [-5.96, 1.72, 20.12], [-9.14, -3.65, 20.12], [-7.56, -0.96, 20.13], [-4.38, 4.41, 20.13], [-4.3, -0.95, 20.13], [-8.94, 1.55, 20.13], [-10.42, -0.95, 20.13], [-2.82, 1.55, 20.13], [-5.91, -1.94, 20.74], [-2.73, 3.43, 20.74], [-2.92, -0.08, 21.44], [-9.04, -0.08, 21.44], [-6.05, 1.77, 22.13], [-9.23, -3.59, 22.13], [-7.66, 0.79, 22.74], [-3.02, -1.71, 22.74], [-1.54, 0.79, 22.74], [-9.14, -1.71, 22.74], [-4.4, 0.8, 22.74], [-10.52, 0.8, 22.74], [-6.0, -1.88, 22.75], [-2.82, 3.48, 22.75], [-4.4, 4.42, 23.9], [-2.93, 1.73, 23.9], [-4.52, -0.95, 23.9], [-7.58, -0.95, 23.9], [-9.04, 1.73, 23.9], [-10.63, -0.95, 23.9], [-3.03, -0.02, 25.05], [-9.15, -0.02, 25.05], [-7.57, 2.67, 25.05], [-10.75, -2.69, 25.05], [-4.32, 2.68, 25.06], [-6.01, -0.18, 25.06], [-7.49, -2.69, 25.06], [-12.13, -0.18, 25.06], [-5.92, 1.7, 25.69], [-9.1, -3.67, 25.68], [-2.93, 3.54, 26.38], [-6.11, -1.81, 26.36], [-3.09, 0.03, 27.01], [-9.25, 0.03, 27.02], [-4.68, -0.94, 27.67], [-3.03, 1.88, 27.63], [-10.83, -0.96, 27.62], [-6.18, -3.46, 27.62], [-4.45, 4.4, 27.71], [-7.58, -0.9, 27.69], [-6.01, 1.75, 27.73], [-9.16, -3.63, 27.68], [-10.71, -2.7, 28.82], [-12.19, -0.02, 28.86], [-4.48, 2.65, 28.86], [-7.58, 2.65, 28.78], [-6.07, -0.02, 28.85], [-7.68, -2.71, 28.82], [-2.99, 3.58, 29.87], [-6.16, -1.8, 29.88], [-4.58, 0.9, 30.0], [-10.62, 0.87, 29.87], [-1.36, 0.93, 29.94], [-6.01, 3.38, 30.11], [-7.39, 0.95, 30.13], [-9.14, -1.94, 29.99], [-2.9, -0.08, 30.07], [-9.0, -0.08, 30.14], [-6.42, 2.15, 31.57], [-5.37, -0.03, 50.64], [-4.52, -1.57, 48.83], [-7.46, 0.04, 49.04], [-6.46, 1.93, 47.86], [-6.53, -1.65, 47.56], [-5.51, 0.17, 46.37], [-8.47, 1.85, 46.47], [-7.53, 0.12, 44.55], [-4.51, -1.66, 44.55], [-6.54, -1.65, 42.65], [-6.46, 1.92, 42.65], [-8.51, 1.91, 41.39], [-5.49, 0.12, 41.39], [-7.53, 0.11, 40.12], [-4.51, -1.68, 40.12], [-6.47, 1.91, 38.22], [-6.55, -1.66, 38.22], [-5.51, 0.1, 36.23], [-8.41, 1.88, 36.34], [-4.51, -1.67, 35.13], [-7.59, 0.09, 34.91], [-6.46, 1.83, 33.35], [-6.57, -1.77, 33.93], [-5.33, -0.61, 32.09], [-2.27, 1.76, 50.64], [-1.42, 0.22, 48.83], [-4.36, 1.83, 49.04], [-3.36, 3.72, 47.86], [-3.44, 0.14, 47.56], [-2.41, 1.96, 46.37], [-5.37, 3.64, 46.47], [-4.43, 1.91, 44.55], [-1.41, 0.12, 44.55], [-3.44, 0.13, 42.65], [-3.36, 3.71, 42.65], [-5.41, 3.7, 41.39], [-2.39, 1.91, 41.39], [-4.43, 1.9, 40.12], [-1.42, 0.11, 40.12], [-3.37, 3.7, 38.22], [-3.45, 0.12, 38.22], [-2.45, 1.86, 36.29], [-5.41, 3.66, 36.27], [-1.41, 0.1, 34.9], [-4.4, 1.9, 34.99], [-3.33, 3.63, 33.89], [-3.51, 0.06, 33.78], [-1.93, 2.63, 31.99], [-8.47, -1.81, 50.64], [-7.62, -3.36, 48.83], [-10.55, -1.74, 49.04], [-9.56, 0.14, 47.86], [-9.63, -3.44, 47.56], [-8.61, -1.61, 46.37], [-11.57, 0.06, 46.47], [-10.63, -1.66, 44.55], [-7.61, -3.45, 44.55], [-9.64, -3.44, 42.65], [-9.56, 0.13, 42.65], [-11.61, 0.12, 41.39], [-8.59, -1.66, 41.39], [-10.63, -1.68, 40.12], [-7.61, -3.46, 40.12], [-9.57, 0.12, 38.22], [-9.65, -3.45, 38.22], [-8.55, -1.55, 36.36], [-11.67, 0.12, 36.41], [-7.62, -3.47, 35.29], [-10.64, -1.65, 35.14], [-9.68, 0.16, 33.9], [-9.61, -3.41, 33.97], [-7.81, -3.3, 32.15]], "largest_force_eV_per_A": 0.076}, "notes_on_the_results": {"warnings": ["Zn₂SnO₄'s bare levels, and so the dipole, are those of its partly filled plane, and may be far from a real surface's. So may the line-up, where the crystals hardly bond.", "In the slab of KPrO₂, the elements' potentials have shifted from the bulk's by amounts that differ by 0.26 eV, and their mean places its edges.", "Alone, the slab of KPrO₂ has states deep in its gap, as a face that isn't fully reconstructed does. Its bare levels, the dipole and the work may therefore be far from a real surface's, and so may the line-up where the crystals hardly bond.", "The joined cell has rearranged, moving an atom of K in KPrO₂ by 1.8 Å, and another search could end elsewhere."]}, "run_times": ["structure search with the learned potential PET-MAD and D3 (212 atoms): 541 s on 16 vCPUs (AMD EPYC).", "r²SCAN+rVV10 potentials and edges of a bulk crystal in our DFT code, 2 runs (4 to 14 atoms): 7 to 10 s each on 16 vCPUs (AMD EPYC).", "HSE06 band edges of a bulk crystal in our DFT code (14 atoms): 15 s on 16 vCPUs (AMD EPYC).", "HSE06 band edges of a bulk crystal in our DFT code (4 atoms): 38 s on 16 vCPUs (AMD EPYC).", "r²SCAN+rVV10 relaxation of a slab in our DFT code, 3 runs (72 to 212 atoms): 79 to 2,155 s each on 16 vCPUs (AMD EPYC, Intel Xeon).", "r²SCAN+rVV10 single point of a slab in our DFT code, 3 runs (72 to 212 atoms): 25 to 316 s each on 16 vCPUs (AMD EPYC)."]}